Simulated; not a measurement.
{"formula": "Lu2Ge2O7", "space_group": "Fd-3m", "property": "dielectric response", "method": {"name": "r²SCAN perturbation theory, at 0 K", "program": "dft", "known_error": "In our tests against measurements, in r²SCAN, electronic permittivities of main-group and closed-shell compounds were typically 4% too high (65 crystals), and static ones under 20 were 4% off (85, mostly measured at room temperature)."}, "notes": ["The indices and the reflectance, at normal incidence, hold well below the gap and above the vibrations, and the polarisability is by Clausius and Mossotti's relation.", "Tensors have x along a and y in the plane of a and b, and a Born tensor is that of the atom at its site's listed position, with a row for each direction of the field. An element's sites are numbered in the structure's order.", "The listed frequencies are harmonic, at Γ and transverse, with each degenerate set given once. Stability away from Γ wasn't calculated.", "The remaining notes are on the crystal's structure and ground state.", "The gap in r²SCAN is typically 20 to 30% too narrow, by our tests."], "values": {"static_permittivity": 18.3, "electronic_permittivity": 4.1, "ionic_permittivity": 14.2, "refractive_index": 2.02, "principal_refractive_indices": [2.024, 2.024, 2.024], "birefringence": 0.0, "reflectance_below_the_gap": 0.115, "electronic_polarisability_Å3_per_formula_unit": 14.3, "static_permittivity_tensor": [[18.3, 0, 0], [0, 18.3, 0], [0, 0, 18.3]], "electronic_permittivity_tensor": [[4.1, 0, 0], [0, 4.1, 0], [0, 0, 4.1]], "born_charges_e": [{"site": "Lu", "mean": 3.84, "tensor": [[3.84, 0.09, 0.09], [0.09, 3.84, 0.09], [0.09, 0.09, 3.84]]}, {"site": "Ge", "mean": 4.19, "tensor": [[4.19, -0.19, -0.19], [-0.19, 4.19, -0.19], [-0.19, -0.19, 4.19]]}, {"site": "O1", "mean": -2.58}, {"site": "O2", "mean": -2.24, "tensor": [[-2.14, 0, 0], [0, -2.3, -0.35], [0, -0.35, -2.3]]}], "infrared_active_frequencies_cm-1": [119, 142, 269, 403, 408, 490, 637], "permittivity_that_each_adds": [5.66, 0.11, 3.15, 4.59, 0.4, 0.0, 0.3], "other_optical_frequencies_cm-1": [52, 96, 213, 261, 262, 284, 337, 340, 351, 397, 468, 495, 539, 562, 570, 613, 733, 783], "highest_polar_longitudinal_frequency_cm-1": 718}, "structure": {"origin_choice": 2, "cell": {"a": 9.815}, "sites": [["Lu", "16c", 0, 0, 0], ["Ge", "16d", 0.5, 0.5, 0.5], ["O", "8a", 0.125, 0.125, 0.125], ["O", "48f", 0.4218, 0.125, 0.125]], "relaxed_in": "r²SCAN", "starting_structure": "a guess, made by putting other elements into another crystal's structure, and relaxing or resizing it with learned potentials"}, "ground_state": {"method": "r²SCAN", "program": "dft", "energy_above_hull_meV_per_atom": 0, "magnetic_order": "none"}, "notes_on_the_results": {"notes": ["Of the 14.2 that the ions add to the mean permittivity, 5.66 comes from the vibration at 119 cm⁻¹ (kinetic energy 49% Lu, 35% Ge and 16% O), 4.59 from that at 403 cm⁻¹ (54% Ge and 41% O) and 3.15 from that at 269 cm⁻¹ (60% Ge and 38% O). The polar vibrations' mean frequency, weighted by what each adds and taken over inverse squares, is 172 cm⁻¹.", "The lowest optical vibration's kinetic energy is 100% Lu, and the highest one's 100% O.", "The structure's symmetry forbids piezoelectricity."]}, "run_times": {"this_property": ["r²SCAN DFPT Γ-point phonons, permittivity and Born charges with their ground state (22 atoms, 4×4×4 k-mesh, further k-points of its own for the field's response): 59 s on 16 vCPUs (AMD EPYC)."]}}